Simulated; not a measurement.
{"series": "Paramagnetic pairs with a vacancy of Zr in Hf₀.₅Zr₀.₅O₂ in hafnia's polar orthorhombic form, with Hf and Zr in alternate (001) planes, at the charge -1", "what_changes": "its partner (a small v is a vacancy)", "about": "These values are gathered from the members' own records, and the series may have further members that aren't given here. A pair of members is compared in the methods that have both. The methods disagree on it if two put it in opposite orders, each by more than any stated margin, and it's otherwise too close to tell if one is within that margin. Signs are counted likewise. A percentage is null where the mean size is within the margin. Agreement between methods doesn't show that they're right.", "quantities": [{"quantity": "the principal hyperfine coupling of ¹⁷⁷Hf, for the shell and along the axis where it's largest in HSE06, in MHz", "methods_and_checks": ["These are calculated by DFT in VASP, in HSE06, a dielectric-dependent PBE0, r²SCAN and PBEsol, all at HSE06's static structure, with no spin–orbit coupling. Even in the hybrids, a small isotropic part can be off by tens of per cent or more for that reason, as each record's tests on radicals show. Each cell has one k-point. For the same spin density a coupling goes as 1/S. Against measured couplings, HSE06's median error in size was 7% for nuclei other than transition-metal guests' own, which passed our check, and 39% for those, which missed it: d³ and d⁵ ions were too small, and the d⁷ and d⁸ ions of Co, Ni and Cu too large."], "members": [{"member": "W_Hf, S = 1/2", "note": "a small coupling of Zr is rough; never the lowest charge", "HSE06": -24.0, "DD-PBE0": -23.3, "r²SCAN": -23.3, "PBEsol": -20.7}, {"member": "v_O, S = 1/2", "note": "on site 1 of O's 4 kinds (1 Hf and 2 Zr at a mean 2.11 Å in the crystal); a small coupling of Zr is rough; never the lowest charge", "HSE06": -23.6, "DD-PBE0": -22.6, "r²SCAN": -22.7, "PBEsol": -19.1}], "agreement": {"margin": 1.0, "all methods": {"on_each_member's_sign": {"agree": 2, "disagree": 0}, "on_each_pair's_order": {"agree": 0, "disagree": 0, "too_close_to_tell": 1}}, "DD-PBE0 against HSE06": {"on_each_member's_sign": {"agree": 2, "disagree": 0}, "on_each_pair's_order": {"agree": 0, "disagree": 0, "too_close_to_tell": 1}, "mean_difference": 0.85, "mean_absolute_difference_as_percent_of_the_mean_size": 3.6, "mean_absolute_difference_in_changes_between_members_as_percent_of_their_mean_size": null}, "r²SCAN against HSE06": {"on_each_member's_sign": {"agree": 2, "disagree": 0}, "on_each_pair's_order": {"agree": 0, "disagree": 0, "too_close_to_tell": 1}, "mean_difference": 0.8, "mean_absolute_difference_as_percent_of_the_mean_size": 3.4, "mean_absolute_difference_in_changes_between_members_as_percent_of_their_mean_size": null}, "PBEsol against HSE06": {"on_each_member's_sign": {"agree": 2, "disagree": 0}, "on_each_pair's_order": {"agree": 0, "disagree": 0, "too_close_to_tell": 1}, "mean_difference": 3.9, "mean_absolute_difference_as_percent_of_the_mean_size": 16.4, "mean_absolute_difference_in_changes_between_members_as_percent_of_their_mean_size": null}}}, {"quantity": "the principal hyperfine coupling of ¹⁷O, for the shell and along the axis where it's largest in HSE06, in MHz", "methods_and_checks": ["These are calculated by DFT in VASP, in HSE06, a dielectric-dependent PBE0, r²SCAN and PBEsol, all at HSE06's static structure, with no spin–orbit coupling. Even in the hybrids, a small isotropic part can be off by tens of per cent or more for that reason, as each record's tests on radicals show. Each cell has one k-point. For the same spin density a coupling goes as 1/S. Against measured couplings, HSE06's median error in size was 7% for nuclei other than transition-metal guests' own, which passed our check, and 39% for those, which missed it: d³ and d⁵ ions were too small, and the d⁷ and d⁸ ions of Co, Ni and Cu too large."], "members": [{"member": "W_Hf, S = 1/2", "note": "a small coupling of Zr is rough; never the lowest charge", "HSE06": -294.0, "DD-PBE0": -286.0, "r²SCAN": -331.0, "PBEsol": -230.0}, {"member": "v_O, S = 1/2", "note": "on site 1 of O's 4 kinds (1 Hf and 2 Zr at a mean 2.11 Å in the crystal); a small coupling of Zr is rough; never the lowest charge", "HSE06": -264.0, "DD-PBE0": -254.0, "r²SCAN": -288.0, "PBEsol": -199.0}], "agreement": {"margin": 1.0, "all methods": {"on_each_member's_sign": {"agree": 2, "disagree": 0}, "on_each_pair's_order": {"agree": 1, "disagree": 0}}, "DD-PBE0 against HSE06": {"on_each_member's_sign": {"agree": 2, "disagree": 0}, "on_each_pair's_order": {"agree": 1, "disagree": 0}, "mean_difference": 9.0, "mean_absolute_difference_as_percent_of_the_mean_size": 3.2, "mean_absolute_difference_in_changes_between_members_as_percent_of_their_mean_size": 6.7}, "r²SCAN against HSE06": {"on_each_member's_sign": {"agree": 2, "disagree": 0}, "on_each_pair's_order": {"agree": 1, "disagree": 0}, "mean_difference": -30.5, "mean_absolute_difference_as_percent_of_the_mean_size": 10.9, "mean_absolute_difference_in_changes_between_members_as_percent_of_their_mean_size": 43.3}, "PBEsol against HSE06": {"on_each_member's_sign": {"agree": 2, "disagree": 0}, "on_each_pair's_order": {"agree": 1, "disagree": 0}, "mean_difference": 64.5, "mean_absolute_difference_as_percent_of_the_mean_size": 23.1, "mean_absolute_difference_in_changes_between_members_as_percent_of_their_mean_size": 3.3}}}, {"quantity": "the principal hyperfine coupling of ⁹¹Zr, for the shell and along the axis where it's largest in HSE06, in MHz", "methods_and_checks": ["These are calculated by DFT in VASP, in HSE06, a dielectric-dependent PBE0, r²SCAN and PBEsol, all at HSE06's static structure, with no spin–orbit coupling. Even in the hybrids, a small isotropic part can be off by tens of per cent or more for that reason, as each record's tests on radicals show. Each cell has one k-point. For the same spin density a coupling goes as 1/S. Against measured couplings, HSE06's median error in size was 7% for nuclei other than transition-metal guests' own, which passed our check, and 39% for those, which missed it: d³ and d⁵ ions were too small, and the d⁷ and d⁸ ions of Co, Ni and Cu too large."], "members": [{"member": "W_Hf, S = 1/2", "note": "a small coupling of Zr is rough; never the lowest charge", "HSE06": 12.3, "DD-PBE0": 11.9, "r²SCAN": 11.2, "PBEsol": 11.7}, {"member": "v_O, S = 1/2", "note": "on site 1 of O's 4 kinds (1 Hf and 2 Zr at a mean 2.11 Å in the crystal); a small coupling of Zr is rough; never the lowest charge", "HSE06": 5.28, "DD-PBE0": 4.97, "r²SCAN": 4.66, "PBEsol": 3.77}], "agreement": {"margin": 1.0, "all methods": {"on_each_member's_sign": {"agree": 2, "disagree": 0}, "on_each_pair's_order": {"agree": 1, "disagree": 0}}, "DD-PBE0 against HSE06": {"on_each_member's_sign": {"agree": 2, "disagree": 0}, "on_each_pair's_order": {"agree": 1, "disagree": 0}, "mean_difference": -0.355, "mean_absolute_difference_as_percent_of_the_mean_size": 4.0, "mean_absolute_difference_in_changes_between_members_as_percent_of_their_mean_size": 1.3}, "r²SCAN against HSE06": {"on_each_member's_sign": {"agree": 2, "disagree": 0}, "on_each_pair's_order": {"agree": 1, "disagree": 0}, "mean_difference": -0.86, "mean_absolute_difference_as_percent_of_the_mean_size": 9.8, "mean_absolute_difference_in_changes_between_members_as_percent_of_their_mean_size": 6.8}, "PBEsol against HSE06": {"on_each_member's_sign": {"agree": 2, "disagree": 0}, "on_each_pair's_order": {"agree": 1, "disagree": 0}, "mean_difference": -1.06, "mean_absolute_difference_as_percent_of_the_mean_size": 12.0, "mean_absolute_difference_in_changes_between_members_as_percent_of_their_mean_size": 13.0}}}]}